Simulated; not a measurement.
{"formula": "CsCuPuSe3", "space_group": "Cmcm", "property": "effective masses", "method": {"name": "r²SCAN+rVV10 without spin–orbit coupling or phonons, as the bare bands' conductivity masses, averaged over each edge's carriers at 300 K", "program": "The DFT code and BoltzTraP2 26.3.1", "known_error": "We have no test on magnets or on bands as narrow as its electrons', whose masses depend strongly on the functional, and whose real carriers often hop as small polarons."}, "notes": ["A carrier's mass is the harmonic mean over directions.", "The distance to the next band is the least at one k-point, among the states within 0.1 eV of the edge.", "The moments are held in their order, which a real crystal may have lost at 300 K. Another order, even of nearly the same energy, can halve or double a heavy mass.", "Values are capped at 50 mₑ. A heavier mass is only rough, and the interpolation's noise can make it far too light.", "In reality an actinide's 5f bands are much changed by spin–orbit coupling and by correlation, which are left out, so the figures for any edge that is made of them are only a rough guide.", "The remaining notes are on the crystal's structure and ground state.", "A partly filled 5f shell has several states in r²SCAN, and a calculation can end in one that is up to 0.1 eV per atom above the lowest, with another gap and another ranking of the magnetic orders.", "r²SCAN puts the filled 5f levels of plutonium too high and the empty ones too low, so the real gap may be much wider than r²SCAN's.", "r²SCAN+rVV10 can choose the wrong magnetic order, or give one to a crystal that really has none."], "caution": "Some of these results are doubtful; see the notes after them.", "values": {"electron_mass_mₑ": 9.8, "electron_masses_by_direction_mₑ": {"along a": 4.2, "along c": 15, "along b": "over 50"}, "electron_density_of_states_mass_mₑ": 7.4, "effective_density_of_conduction_states_at_300_K_per_cm3": 5e+20, "distance_to_the_next_conduction_band_of_its_spin_eV": 0.0, "hole_mass_mₑ": 2.5, "hole_masses_by_direction_mₑ": {"along c": 0.95, "along a": 6.1, "along b": "over 50"}, "hole_density_of_states_mass_mₑ": 3.9, "effective_density_of_valence_states_at_300_K_per_cm3": 1.9e+20, "distance_to_the_next_valence_band_of_its_spin_eV": 0.15}, "structure": {"cell": {"a": 4.14, "b": 15.605, "c": 10.691}, "sites": [["Cs", "4c", 0, 0.2582, 0.25], ["Cu", "4c", 0, 0.5355, 0.25], ["Pu", "4a", 0, 0, 0], ["Se", "4c", 0, 0.9454, 0.25], ["Se", "8f", 0, 0.3829, 0.5583]], "relaxed_in": "r²SCAN+rVV10", "starting_structure": "a guess, made by putting other elements into another crystal's structure, and relaxing or resizing it with learned potentials"}, "ground_state": {"method": "r²SCAN+rVV10", "program": "dft", "energy_above_hull_meV_per_atom": 0, "magnetic_order": "antiferromagnetic", "kind_of_order_is_decided_in_this_method": false}, "notes_on_the_results": {"notes": ["Electrons: 4.18 mₑ along a, 14.9 along c and over 3200 along b, with a harmonic mean of 9.78. Their density-of-states mass, with all bands and valleys, is 7.39 mₑ. At the edge's own wavevector, the next band of its spin lies 0.06 eV higher. Among the states within 0.1 eV of the edge, that vertical distance falls to zero.", "Holes: 0.95 mₑ along c, 6.08 along a and over 7700 along b, with a harmonic mean of 2.46. Their density-of-states mass, with all bands and valleys, is 3.91 mₑ. At the edge's own wavevector, the next band of its spin lies 0.24 eV lower. Among the states within 0.1 eV of the edge, that vertical distance falls to about 0.15 eV.", "The gap of these bands, 0.24 eV, is well under HSE06's, 0.98, so their edges may be other states than the real ones, or have other shapes.", "The magnetic cell is twice as large as the crystal's primitive cell. That folds the bands, so the next band can be the same one, brought from another wavevector.", "The remaining notes are on the crystal's structure and ground state.", "The ground state's moments on plutonium are the spins alone, without the orbital moments that spin–orbit coupling brings. The real moments on plutonium, and their order, may be quite different, or they may vanish.", "The magnetic order is undecided, since the lowest states are too close to rank with confidence.", "The ground state's band edges weren't searched for again with spin–orbit coupling, so its gap with that may be too wide."]}, "run_times": {"this_property": ["r²SCAN+rVV10 single point with band energies, 8 runs (24 atoms, 60 k-points, spin-polarised): from 12 min to 37 min (both of those: bands at 160 k-points) on 16 vCPUs, summing to 3.5 h.", "BoltzTraP2, band interpolation and Boltzmann transport (24 atoms, 32 bands, 390 irreducible k-points): 5 s on 4 vCPUs (AMD EPYC).", "Together these used 56 vCPU-hours."]}}